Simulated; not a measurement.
{"formula": "BaTiPt", "space_group": "P4/nmm", "property": "magnetic ground state among collinear orders", "method": {"name": "r²SCAN", "program": "dft", "known_error": "On metals with no moment on V to Ni or in an f shell in our tests, it told rightly whether a magnet has a net moment or is an antiferromagnet in 4 of 7, gave moments to 7 of 18 that have no magnetic order, and made weak magnets' moments several times too large. Its competing phases and elements may have used any of our builds. Put on one zero, their energies agreed within 0.13 meV per atom in nine of ten, but about one magnetic run in fifty ended in another state."}, "notes": ["The values leave out spin–orbit coupling."], "caution": "Some of these results are doubtful; see the notes after them.", "values": {"magnetic_order": "none", "kind_of_order_is_decided_in_this_method": true, "net_moment_μB_per_formula_unit": 0.0, "list_of_orders": [{"order": "spins opposed in all of the Ti–Ti pairs at 3.22 Å and none at 7.67 Å (0.3 μB on Ti)", "energy_meV_per_magnetic_atom": -0.8}, {"order": "no moments", "energy_meV_per_magnetic_atom": 0}]}, "structure": {"origin_choice": 2, "cell": {"a": 4.555, "c": 7.665}, "sites": [["Ba", "2c", 0.25, 0.25, 0.3531], ["Ti", "2a", 0.75, 0.25, 0], ["Pt", "2c", 0.25, 0.25, 0.8437]], "relaxed_in": "r²SCAN", "starting_structure": "a guess, made by putting other elements into a known structure and scaling its cell"}, "ground_state": {"method": "r²SCAN", "program": "dft", "energy_above_hull_meV_per_atom": 113}, "notes_on_the_results": {"notes": ["By their coarse meshes of k-points, the list's energies can be several meV off.", "No state is clearly lower than this one, of those found from nine collinear starts. The list's distances and energies, per Ti, are from rougher runs with fewer k-points, on the structure relaxed from parallel spins. With the two compared states relaxed and with the full k-points, the lowest of them lies 0.2 meV per Ti below this state, which is too little to count."]}}